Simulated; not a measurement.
{"material": "P4₁2₁2 TeO₂(100) on Fm-3m BaO(100)", "family": "junctions of semiconductors and insulators", "design": {"substrate": "BaO", "film": "TeO2", "fit": 1}, "method": "One abrupt interface between two stoichiometric slabs in vacuum, at 0 K, with the film strained to the substrate. Indices are on the axes of each space group's standard setting. Each crystal was relaxed beforehand in r²SCAN+rVV10 in VASP. The learned potential PET-MAD ranked its faces and endings, and with D3 chose the arrangement, and but for magnetic metals and some other magnets set the film's thinning and inner displacements and each slab's far face, which DFT holds as they are. r²SCAN+rVV10 in our DFT code (PAW, 480 eV, dipole correction) relaxed up to 6 Å on each side of the interface, and the same atoms of each slab alone, for up to three pairs of endings. The values are those of the pair with the highest work of separation less the cost of its two cuts, which is the potential's less what the bare slabs gain in DFT. Band edges are those of the unstrained bulk crystals in HSE06, plus any spin–orbit shift from r²SCAN in VASP, lined up by the atoms' potentials in each slab's middle, and followed to the interface along any field there.", "check_against_measurements": {"summary": "The valence offsets were compared with published measurements on 103 pairs, whatever face was measured, and the conduction offsets on 40, many of them derived from measured gaps. They were 0.91 and 0.93 eV off (root mean square). Half of the valence offsets were within 0.38 eV, but 19 missed by over 1 eV, and the worst by 3.9 eV. Sorted afterwards, those with a face that is said to be made neutral by a partly filled plane, or with a warning of a field, did no better than predicting no change, and those with a gap of over 6 eV were about 1.2 eV off. The work and the dipole are unchecked. About a fifth of the library was added after this comparison: most of its magnets, ordered alloys and semimetals, every crystal of over 24 atoms, and those with Pr, Nd or a noble gas.", "properties": {"valence offset": {"bar": "missed, with a mean error in a change of 0.92 eV, against a bar of 0.35 and 1.76 for predicting no change", "least_change_taken_as_resolved": "0.95 eV"}, "conduction offset": {"bar": "missed, with a mean error in a change of 0.70 eV, against a bar of 0.35 and 1.42 for predicting no change", "least_change_taken_as_resolved": "0.95 eV"}}}, "known_limit": "Our DFT code often warns that a k-mesh, which is shifted off Γ, lacks the crystal's symmetry. For 107 bulk crystals with that warning, the HSE06 gaps were within 0.1 eV of VASP's. Its effect on the slabs is untested.", "warnings": ["Nothing tests how far the two crystals would react in time, or whether this interface could be grown. Other faces, endings or oxygen contents can give very different values."], "caution": "Some of these results are doubtful; see the notes after them.", "substrate": {"formula": "BaO", "space_group": "Fm-3m", "lattice_lengths_A": [5.516, 5.516, 5.516], "face": "(100)", "cells_in_the_ending": 1, "outer_planes_before_relaxing": "BaO, BaO at 2.8 Å", "on_the_relaxed_bare_face": "each element's outermost atom lies at a depth of 0.0 Å for Ba and 0.1 Å for O", "hse06_gap_eV": 3.23, "r2scan_rvv10_gap_without_spin_orbit_coupling_eV": 2.27, "spin_orbit_coupling_included": true, "bare_ionisation_energy_eV": 4.07, "bare_electron_affinity_eV": 0.85}, "film": {"formula": "TeO2", "space_group": "P4_12_12", "lattice_lengths_A": [4.776, 4.776, 7.6], "face": "(100)", "cells_in_the_ending": 1, "outer_planes_before_relaxing": "Te, O at 0.5 Å, O₂ at 1.1 Å, O at 1.6 Å (the cut goes through a plane of Te₂, and leaves it partly filled, with Te)", "on_the_relaxed_bare_face": "each element's outermost atom lies at a depth of 0.0 Å for Te and 0.2 Å for O", "note": "The lattice lengths are the unstrained crystal's, and the bare levels the strained film's.", "hse06_gap_eV": 4.13, "r2scan_rvv10_gap_without_spin_orbit_coupling_eV": 3.46, "spin_orbit_coupling_included": true, "bare_ionisation_energy_eV": 6.6, "bare_electron_affinity_eV": 2.47}, "fit": "3 cells of TeO₂(100) on 7 of BaO(100), with [011] along [01-3], in 106.5 Å² and 242 atoms; the film is strained by +1.4% and −3.6% in the plane and +1.6% along its normal", "values": {"valence_offset_eV": -1.27, "conduction_offset_eV": -0.37, "work_of_separation_J_per_m2": 0.89, "shortest_distance_across_A": 1.96, "interface_dipole_eV": 1.26, "alignment": "staggered (type II), with the lower conduction edge in TeO₂ and the higher valence edge in BaO"}, "standard_errors": {}, "definitions": {"valence_offset_eV": "The film's valence edge less the substrate's.", "conduction_offset_eV": "The film's conduction edge less the substrate's.", "work_of_separation_J_per_m2": "The energy to part the interface into two relaxed slabs, with the film still strained.", "shortest_distance_across_A": "The shortest distance between an atom of the substrate and one of the film.", "interface_dipole_eV": "How far joining raises the film's levels against the substrate's, from where a common vacuum level puts them."}, "search": ["the learned potential PET-MAD, with D3's dispersion, relaxed 32 placings, and has a work of separation of 0.92 J/m² for this one", "BaO ends, before relaxing and in one cell of its face, in BaO, BaO at 2.8 Å", "TeO₂ ends, before relaxing and in one cell of its face, in Te, O at 0.5 Å, O₂ at 1.1 Å, O at 1.6 Å (the cut goes through a plane of Te₂, and leaves it partly filled, with Te)", "TeO₂ is chiral, and the search may have laid it in either hand"], "other_endings": [], "bonding": "shortest distance across 1.96 Å (Te–O, the film's atom first); contacts within 1.17 times their covalent radii and 0.7 Å of both atoms' shortest: Te–O 2.8 per nm² at 1.96–2.02 Å, O–Ba 10.3 per nm² at 2.65–3.07 Å", "structure": {"cell_A": [[3.901, 7.801, 0.0], [-11.702, 3.901, 0.0], [0.0, 0.0, 51.2]], "symbols": "Ba O Ba O Ba O Ba O Ba O Ba O Ba O Ba O Ba O Ba O Ba O Ba O Ba O Ba O Ba O Ba O Ba O Ba O Ba O Ba O Ba O Ba O Ba O Ba O Ba O Ba O Ba O Ba O Ba O Ba O Ba O Ba O Ba O Ba O Ba O Ba O Ba O Ba O Ba O Ba O Ba O Ba O Ba O Ba O Ba O Ba O Ba O Ba O Ba O Te O O O O Te Te O O O O Te Te O O O O Te Te O O O O Te Te O O O O Te Te O O O O Te Te O O O O Te Te O O O O Te Te O O O O Te Te O O O O Te Te O O O O Te Te O O O O Te Te O O O O Te Te O O O O Te Te O O O O Te Te O O O O Te Te O O O O Te Te O O O O Te Te O O O O Te Te O O O O Te Te O O O O Te Te O O O O Te Te O O O O Te Te O O O O Te", "substrate_atoms": 98, "positions_from_the_learned_potential_A": [[-7.8, 7.8, 6.63], [-5.86, 5.84, 6.77], [-5.85, 5.85, 9.36], [-7.81, 7.81, 9.3], [-7.8, 7.8, 12.14], [-5.85, 5.85, 12.14], [-5.85, 5.85, 14.9], [-7.8, 7.8, 14.9], [-7.8, 7.8, 17.65], [-5.85, 5.85, 17.65], [-5.83, 5.81, 20.44], [-7.69, 7.77, 20.45], [-8.44, 4.38, 24.78], [-5.6, 6.19, 23.52], [-7.8, 11.7, 6.63], [-5.86, 9.74, 6.77], [-5.85, 9.76, 9.36], [-0.01, 0.0, 9.3], [-7.8, 11.7, 12.14], [-5.85, 9.75, 12.14], [-5.85, 9.75, 14.9], [-7.8, 11.7, 14.9], [3.9, 7.8, 17.65], [-5.85, 9.75, 17.65], [-5.79, 9.84, 20.36], [-0.02, 0.02, 20.52], [-7.85, 7.72, 22.94], [-6.27, 10.19, 23.86], [-3.9, 7.8, 6.63], [-1.96, 5.84, 6.77], [-1.95, 5.85, 9.36], [-3.91, 7.81, 9.3], [-3.9, 7.8, 12.14], [-1.95, 5.85, 12.14], [-1.95, 5.85, 14.9], [-3.9, 7.8, 14.9], [-3.9, 7.8, 17.65], [-1.95, 5.85, 17.65], [-1.91, 5.83, 20.5], [-4.04, 7.91, 20.48], [-3.86, 3.77, 23.12], [-2.26, 6.16, 23.03], [-7.8, 3.9, 6.63], [-1.96, 9.74, 6.77], [-5.85, 1.95, 9.36], [-7.81, 3.9, 9.3], [-7.8, 3.9, 12.14], [-1.95, 9.75, 12.14], [-1.95, 9.75, 14.9], [-7.8, 3.9, 14.9], [-7.8, 3.9, 17.65], [-1.95, 9.75, 17.65], [-1.93, 9.73, 20.4], [-7.82, 3.93, 20.25], [-3.63, 8.24, 23.26], [-1.42, 9.47, 22.84], [-0.0, 3.9, 6.63], [-9.76, 5.84, 6.77], [-9.75, 5.85, 9.36], [-0.01, 3.9, 9.3], [-0.0, 3.9, 12.14], [-9.75, 5.85, 12.14], [-9.75, 5.85, 14.9], [-0.0, 3.9, 14.9], [-0.0, 3.9, 17.65], [-9.75, 5.85, 17.65], [-9.8, 5.83, 20.54], [-0.09, 3.79, 20.2], [3.59, 7.85, 23.06], [-9.7, 5.98, 23.22], [-0.0, 7.8, 6.63], [1.95, 5.84, 6.77], [1.95, 5.85, 9.36], [-0.01, 7.81, 9.3], [-0.0, 7.8, 12.14], [1.95, 5.85, 12.14], [1.95, 5.85, 14.9], [-0.0, 7.8, 14.9], [-0.0, 7.8, 17.65], [1.95, 5.85, 17.65], [1.79, 5.75, 20.41], [0.1, 7.73, 20.31], [0.75, 3.93, 24.58], [2.03, 5.71, 22.95], [-3.9, 3.9, 6.63], [-1.96, 1.94, 6.77], [-1.95, 1.95, 9.36], [-3.91, 3.9, 9.3], [-3.9, 3.9, 12.14], [-1.95, 1.95, 12.14], [-1.95, 1.95, 14.9], [-3.9, 3.9, 14.9], [-3.9, 3.9, 17.65], [-1.95, 1.95, 17.65], [-1.96, 1.97, 20.34], [-3.88, 3.91, 20.44], [-0.2, 7.37, 23.53], [-1.63, 2.47, 23.75], [-8.07, 3.48, 44.57], [-1.63, 5.51, 44.49], [-2.88, 3.11, 43.5], [-6.4, 3.82, 43.81], [-0.01, 3.84, 43.0], [-1.92, 4.38, 42.61], [-5.1, 2.78, 42.32], [-4.56, 4.51, 41.8], [-1.43, 3.12, 41.03], [-6.67, 2.58, 41.25], [-4.1, 2.01, 40.64], [-2.3, 1.76, 40.06], [-7.98, 3.53, 39.88], [-2.05, 5.68, 39.4], [-2.76, 3.26, 38.65], [-6.48, 3.77, 38.76], [-0.01, 4.22, 38.15], [-1.83, 4.55, 37.65], [-5.17, 2.7, 37.39], [-4.67, 4.47, 36.94], [-1.35, 3.01, 36.23], [-6.73, 2.51, 36.33], [-4.1, 2.07, 35.72], [-2.28, 1.72, 35.22], [-8.03, 3.57, 34.96], [-2.05, 5.71, 34.5], [-2.76, 3.26, 33.8], [-6.48, 3.77, 33.9], [-0.01, 4.22, 33.29], [-1.83, 4.55, 32.79], [-5.17, 2.7, 32.53], [-4.67, 4.47, 32.09], [-1.35, 3.01, 31.38], [-6.73, 2.51, 31.48], [-4.1, 2.04, 30.82], [-2.27, 1.72, 30.35], [-7.95, 3.59, 30.15], [-2.15, 5.67, 29.63], [-2.64, 3.18, 28.85], [-6.51, 3.72, 28.96], [0.03, 4.38, 28.51], [-1.77, 4.56, 27.92], [-5.18, 2.99, 27.39], [-4.51, 4.75, 27.4], [-1.06, 3.06, 26.42], [-6.46, 3.18, 26.07], [-3.77, 2.6, 25.71], [-2.09, 1.73, 25.54], [1.04, 3.48, 44.57], [-4.23, 9.41, 44.49], [-5.48, 7.01, 43.5], [-9.0, 7.72, 43.81], [-2.61, 7.74, 43.0], [-4.52, 8.28, 42.61], [-7.7, 6.68, 42.32], [-7.16, 8.41, 41.8], [-4.03, 7.02, 41.03], [-9.27, 6.48, 41.25], [-6.7, 5.91, 40.64], [-4.9, 5.66, 40.06], [1.12, 3.53, 39.88], [-4.65, 9.58, 39.4], [-5.36, 7.16, 38.65], [-9.08, 7.67, 38.76], [-2.61, 8.12, 38.15], [-4.43, 8.45, 37.65], [-7.77, 6.6, 37.39], [-7.27, 8.37, 36.94], [-3.95, 6.91, 36.23], [-9.33, 6.41, 36.33], [-6.7, 5.97, 35.72], [-4.88, 5.63, 35.22], [1.07, 3.57, 34.96], [-4.65, 9.61, 34.5], [-5.36, 7.16, 33.8], [-9.08, 7.67, 33.9], [-2.61, 8.12, 33.29], [-4.43, 8.45, 32.79], [-7.77, 6.6, 32.53], [-7.27, 8.37, 32.09], [-3.95, 6.91, 31.38], [-9.33, 6.41, 31.48], [-6.68, 5.98, 30.81], [-4.86, 5.63, 30.34], [1.04, 3.59, 30.18], [-4.67, 9.63, 29.66], [-5.19, 7.12, 28.81], [-9.16, 7.71, 29.06], [-2.55, 8.14, 28.35], [-4.35, 8.56, 27.97], [-7.89, 6.75, 27.72], [-7.26, 8.55, 27.53], [-4.29, 7.48, 25.88], [-9.28, 6.64, 26.46], [-6.81, 6.21, 25.92], [-5.04, 5.82, 25.38], [-1.57, 7.38, 44.57], [-10.73, 5.51, 44.49], [-8.08, 10.91, 43.5], [0.1, 7.72, 43.81], [-9.11, 3.84, 43.0], [-11.02, 4.38, 42.61], [1.4, 6.68, 42.32], [1.94, 8.41, 41.8], [-6.63, 10.92, 41.03], [-0.17, 6.48, 41.25], [2.4, 5.91, 40.64], [-7.5, 9.56, 40.06], [-1.48, 7.43, 39.88], [0.55, 1.78, 39.4], [-7.96, 11.06, 38.65], [0.02, 7.67, 38.76], [-9.11, 4.22, 38.15], [-10.93, 4.55, 37.65], [1.33, 6.6, 37.39], [1.83, 8.37, 36.94], [-6.55, 10.81, 36.23], [-0.22, 6.41, 36.33], [2.4, 5.97, 35.72], [-7.48, 9.53, 35.22], [-1.53, 7.47, 34.96], [0.55, 1.81, 34.5], [-7.96, 11.06, 33.8], [0.02, 7.67, 33.9], [-9.11, 4.22, 33.29], [-10.93, 4.55, 32.79], [1.33, 6.6, 32.53], [1.83, 8.37, 32.09], [-6.55, 10.81, 31.38], [-0.22, 6.41, 31.48], [2.4, 5.96, 30.84], [-7.47, 9.52, 30.36], [-1.48, 7.4, 30.05], [0.43, 1.86, 29.61], [-7.84, 11.04, 28.92], [-0.0, 7.45, 28.88], [-9.08, 4.46, 28.58], [-10.87, 4.59, 27.97], [1.42, 6.68, 27.52], [-2.05, 0.73, 27.46], [-6.05, 10.84, 26.57], [0.23, 6.48, 26.11], [3.04, 6.57, 25.77], [-7.04, 9.51, 25.65]], "relaxed_positions_A": [[-7.8, 7.8, 6.63], [-5.86, 5.84, 6.77], [-5.85, 5.85, 9.36], [-7.81, 7.81, 9.3], [-7.8, 7.8, 12.14], [-5.85, 5.85, 12.14], [-5.85, 5.85, 14.9], [-7.8, 7.8, 14.9], [-7.8, 7.8, 17.65], [-5.85, 5.85, 17.65], [-5.83, 5.81, 20.42], [-7.69, 7.76, 20.45], [-8.46, 4.35, 24.84], [-5.58, 6.21, 23.53], [-7.8, 11.7, 6.63], [-5.86, 9.74, 6.77], [-5.85, 9.76, 9.36], [-0.01, 0.0, 9.3], [-7.8, 11.7, 12.14], [-5.85, 9.75, 12.14], [-5.85, 9.75, 14.9], [-7.8, 11.7, 14.9], [3.9, 7.8, 17.65], [-5.85, 9.75, 17.65], [-5.81, 9.83, 20.34], [-0.02, 0.02, 20.51], [-7.85, 7.67, 22.96], [-6.28, 10.19, 23.9], [-3.9, 7.8, 6.63], [-1.96, 5.84, 6.77], [-1.95, 5.85, 9.36], [-3.91, 7.81, 9.3], [-3.9, 7.8, 12.14], [-1.95, 5.85, 12.14], [-1.95, 5.85, 14.9], [-3.9, 7.8, 14.9], [-3.9, 7.8, 17.65], [-1.95, 5.85, 17.65], [-1.91, 5.85, 20.49], [-4.03, 7.91, 20.5], [-3.82, 3.79, 23.1], [-2.27, 6.16, 23.04], [-7.8, 3.9, 6.63], [-1.96, 9.74, 6.77], [-5.85, 1.95, 9.36], [-7.81, 3.9, 9.3], [-7.8, 3.9, 12.14], [-1.95, 9.75, 12.14], [-1.95, 9.75, 14.9], [-7.8, 3.9, 14.9], [-7.8, 3.9, 17.65], [-1.95, 9.75, 17.65], [-1.92, 9.74, 20.4], [-7.82, 3.92, 20.25], [-3.65, 8.26, 23.25], [-1.43, 9.47, 22.86], [-0.0, 3.9, 6.63], [-9.76, 5.84, 6.77], [-9.75, 5.85, 9.36], [-0.01, 3.9, 9.3], [0.0, 3.9, 12.14], [-9.75, 5.85, 12.14], [-9.75, 5.85, 14.9], [0.0, 3.9, 14.9], [0.0, 3.9, 17.65], [-9.75, 5.85, 17.65], [-9.79, 5.83, 20.51], [-0.08, 3.81, 20.21], [3.62, 7.89, 23.05], [-9.76, 5.93, 23.26], [-0.0, 7.8, 6.63], [1.95, 5.84, 6.77], [1.95, 5.85, 9.36], [-0.01, 7.81, 9.3], [0.0, 7.8, 12.14], [1.95, 5.85, 12.14], [1.95, 5.85, 14.9], [0.0, 7.8, 14.9], [0.0, 7.8, 17.65], [1.95, 5.85, 17.65], [1.81, 5.76, 20.41], [0.1, 7.73, 20.35], [0.72, 3.94, 24.55], [2.08, 5.68, 22.98], [-3.9, 3.9, 6.63], [-1.96, 1.94, 6.77], [-1.95, 1.95, 9.36], [-3.91, 3.9, 9.3], [-3.9, 3.9, 12.14], [-1.95, 1.95, 12.14], [-1.95, 1.95, 14.9], [-3.9, 3.9, 14.9], [-3.9, 3.9, 17.65], [-1.95, 1.95, 17.65], [-1.96, 1.97, 20.33], [-3.87, 3.91, 20.43], [-0.2, 7.38, 23.51], [-1.63, 2.48, 23.76], [-8.07, 3.47, 44.56], [-1.63, 5.5, 44.47], [-2.88, 3.1, 43.48], [-6.4, 3.81, 43.79], [-0.01, 3.83, 42.98], [-1.92, 4.37, 42.6], [-5.1, 2.77, 42.31], [-4.56, 4.5, 41.78], [-1.43, 3.11, 41.01], [-6.67, 2.57, 41.23], [-4.1, 2.01, 40.63], [-2.3, 1.75, 40.04], [-7.98, 3.52, 39.87], [-2.05, 5.68, 39.39], [-2.76, 3.26, 38.64], [-6.48, 3.76, 38.74], [-0.01, 4.22, 38.13], [-1.83, 4.54, 37.63], [-5.17, 2.69, 37.37], [-4.67, 4.46, 36.92], [-1.35, 3.0, 36.22], [-6.73, 2.5, 36.32], [-4.1, 2.06, 35.7], [-2.28, 1.72, 35.21], [-8.03, 3.56, 34.95], [-2.05, 5.7, 34.49], [-2.76, 3.26, 33.79], [-6.48, 3.76, 33.89], [-0.01, 4.22, 33.28], [-1.83, 4.54, 32.78], [-5.17, 2.69, 32.52], [-4.67, 4.46, 32.07], [-1.35, 3.0, 31.36], [-6.73, 2.5, 31.46], [-4.1, 2.04, 30.81], [-2.28, 1.72, 30.33], [-7.95, 3.58, 30.13], [-2.15, 5.67, 29.63], [-2.63, 3.2, 28.85], [-6.5, 3.71, 28.96], [0.02, 4.38, 28.51], [-1.77, 4.56, 27.92], [-5.16, 2.96, 27.38], [-4.52, 4.72, 27.4], [-1.1, 3.09, 26.42], [-6.49, 3.11, 26.11], [-3.78, 2.59, 25.7], [-2.1, 1.75, 25.54], [1.03, 3.47, 44.56], [-4.23, 9.4, 44.47], [-5.48, 7.0, 43.48], [-9.0, 7.71, 43.79], [-2.61, 7.73, 42.98], [-4.52, 8.27, 42.6], [-7.7, 6.67, 42.31], [-7.16, 8.4, 41.78], [-4.03, 7.01, 41.01], [-9.28, 6.47, 41.23], [-6.7, 5.91, 40.63], [-4.9, 5.65, 40.04], [1.12, 3.52, 39.87], [-4.65, 9.58, 39.39], [-5.36, 7.16, 38.64], [-9.09, 7.66, 38.74], [-2.61, 8.12, 38.13], [-4.43, 8.44, 37.63], [-7.78, 6.59, 37.37], [-7.28, 8.36, 36.92], [-3.95, 6.9, 36.22], [-9.33, 6.4, 36.32], [-6.7, 5.96, 35.7], [-4.88, 5.62, 35.21], [1.07, 3.56, 34.95], [-4.65, 9.61, 34.49], [-5.36, 7.16, 33.79], [-9.09, 7.66, 33.89], [-2.61, 8.12, 33.28], [-4.43, 8.44, 32.78], [-7.78, 6.59, 32.52], [-7.28, 8.36, 32.07], [-3.95, 6.9, 31.36], [-9.33, 6.4, 31.46], [-6.68, 5.97, 30.81], [-4.87, 5.63, 30.32], [1.04, 3.59, 30.14], [-4.67, 9.63, 29.65], [-5.2, 7.13, 28.82], [-9.15, 7.71, 29.05], [-2.58, 8.11, 28.35], [-4.36, 8.55, 27.96], [-7.88, 6.75, 27.71], [-7.27, 8.54, 27.51], [-4.31, 7.48, 25.88], [-9.28, 6.62, 26.47], [-6.79, 6.19, 25.93], [-5.03, 5.82, 25.37], [-1.57, 7.37, 44.56], [-10.73, 5.5, 44.47], [-8.08, 10.9, 43.48], [0.1, 7.71, 43.79], [-9.11, 3.83, 42.98], [-11.02, 4.37, 42.6], [1.4, 6.67, 42.31], [1.94, 8.4, 41.78], [-6.63, 10.91, 41.01], [-0.17, 6.47, 41.23], [2.4, 5.91, 40.63], [-7.5, 9.55, 40.04], [-1.48, 7.42, 39.87], [0.55, 1.78, 39.39], [-7.96, 11.06, 38.64], [0.02, 7.66, 38.74], [-9.11, 4.22, 38.13], [-10.93, 4.54, 37.63], [1.33, 6.59, 37.37], [1.83, 8.36, 36.92], [-6.55, 10.8, 36.22], [-0.23, 6.4, 36.32], [2.4, 5.96, 35.7], [-7.48, 9.52, 35.21], [-1.53, 7.47, 34.95], [0.55, 1.8, 34.49], [-7.96, 11.06, 33.79], [0.02, 7.66, 33.89], [-9.11, 4.22, 33.28], [-10.93, 4.54, 32.78], [1.33, 6.59, 32.52], [1.83, 8.36, 32.07], [-6.55, 10.8, 31.36], [-0.23, 6.4, 31.46], [2.4, 5.95, 30.84], [-7.49, 9.53, 30.35], [-1.49, 7.41, 30.03], [0.45, 1.86, 29.57], [-7.85, 11.04, 28.92], [-0.02, 7.45, 28.88], [-9.08, 4.43, 28.56], [-10.86, 4.56, 27.96], [1.4, 6.7, 27.5], [-2.09, 0.75, 27.47], [-6.08, 10.8, 26.58], [0.21, 6.48, 26.11], [3.03, 6.67, 25.8], [-7.11, 9.53, 25.63]], "largest_force_eV_per_A": 0.035}, "notes_on_the_results": {"warnings": ["TeO₂'s bare levels, and so the dipole, are those of its partly filled plane, and may be far from a real surface's. So may the line-up, where the crystals hardly bond.", "The joined cell has rearranged, moving an atom of Ba in BaO by 1.8 Å, and another search could end elsewhere.", "The crystals have begun to react or mix, and the values include that. These atoms have lost at least half of their shortest bonds to their own crystal, and are bonded to the other: 1 Ba of BaO (from O to O).", "In the joined cell, through much of the slab of TeO₂, some distances between neighbours have changed by about 0.3 Å beyond any strain, so it may no longer have the structure that is named."]}, "run_times": ["structure search with the learned potential PET-MAD and D3 (242 atoms): 808 s on 16 vCPUs (AMD EPYC).", "r²SCAN+rVV10 potentials and edges of a bulk crystal in our DFT code, 2 runs (2 to 12 atoms): 4 to 5 s each on 16 vCPUs (AMD EPYC).", "HSE06 band edges of a bulk crystal in our DFT code, 2 runs (2 to 12 atoms): 5 to 10 s each on 16 vCPUs (AMD EPYC).", "r²SCAN+rVV10 relaxation of a slab in our DFT code, 3 runs (98 to 242 atoms): 73 to 882 s each on 16 vCPUs (AMD EPYC).", "r²SCAN+rVV10 single point of a slab in our DFT code, 3 runs (98 to 242 atoms): 90 to 398 s each on 16 vCPUs (AMD EPYC, Intel Xeon)."]}